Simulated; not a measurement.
{"formula": "Ba3As2S8", "space_group": "P-3m1", "property": "band gap", "method": {"name": "HSE06, without phonons or spin–orbit coupling, but for the values that name the coupling", "program": "dft", "known_error": "In our tests on 150 semiconductors to which it gave 1 to 4 eV, HSE06 missed the measured gap by 0.3 eV on average, and was up to about 1 eV too narrow in ionic ones."}, "values": {"band_gap_eV": 2.18, "gap_type": "direct", "valence_top_at": "A", "conduction_bottom_at": "A", "least_direct_gap_eV": 2.18, "band_gap_with_spin_orbit_eV": 2.18}, "structure": {"cell": {"a": 6.722, "c": 8.786}, "sites": [["Ba", "1a", 0, 0, 0], ["Ba", "2d", "1/3", "2/3", 0.3755], ["As", "2d", "1/3", "2/3", 0.7875], ["S", "2d", "1/3", "2/3", 0.0301], ["S", "6i", 0.1632, 0.8368, 0.6894]], "relaxed_in": "r²SCAN+rVV10", "starting_structure": "a guess, made by putting other elements into another crystal's structure, and relaxing or resizing it with learned potentials"}, "ground_state": {"method": "r²SCAN+rVV10", "program": "dft", "energy_above_hull_meV_per_atom": 16, "band_gap_eV": 1.45, "magnetic_order": "none"}, "notes_on_the_results": {"notes": ["The valence bands are as high at Γ, to within 0.01 eV.", "Spin–orbit coupling doesn't change the gap in r²SCAN on this structure, and so is taken not to change HSE06's.", "The remaining notes are on the crystal's structure and ground state.", "The crystal lies 16 meV per atom above another structure of this formula, one built by analogy with a form of Ba₃P₂S₈, in space group P2_1/c."]}, "run_times": {"this_property": ["HSE06 single point with band energies (13 atoms, 48 k-points, bands at 2 k-points): 29 s on 16 vCPUs (Intel Xeon).", "r²SCAN single point, 2 runs (13 atoms): 12 s (36 k-points) and 28 s (144 k-points) on 4 vCPUs (Intel Xeon).", "r²SCAN single point with band energies, 2 runs (13 atoms, 36 k-points): 16 s (bands at 6 k-points) and 25 s (bands at 24 k-points) on 4 vCPUs (Intel Xeon).", "r²SCAN+SOC single point with band energies (13 atoms, 36 k-points, with a search for the band edges over many further k-points): 8 s on 16 vCPUs (AMD EPYC).", "Together these used 15 vCPU-minutes.", "Of these, the runs added for a study of the band edges with spin–orbit coupling (methods run: r²SCAN, r²SCAN+SOC) used 7.5 vCPU-minutes.", "A calculation may also rest on runs that weren't added for it."]}}